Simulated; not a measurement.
{"material": "Fm-3m Au(111) on Pbcm PbO(100)", "family": "metals on semiconductors and insulators", "design": {"substrate": "PbO", "film": "Au", "fit": 1}, "method": "One abrupt interface between two stoichiometric slabs in vacuum, at 0 K, with the film strained to the substrate. Indices are on the axes of each space group's standard setting. Each crystal was relaxed beforehand in r²SCAN+rVV10 in VASP. The learned potential PET-MAD ranked its faces and endings, and with D3 chose the arrangement, and but for magnetic metals and some other magnets set the film's thinning and inner displacements and each slab's far face, which DFT holds as they are. r²SCAN+rVV10 in our DFT code (PAW, 480 eV, dipole correction) relaxed up to 6 Å on each side of the interface, and the same atoms of each slab alone, for up to three pairs of endings. The values are those of the pair with the highest work of separation less the cost of its two cuts, which is the potential's less what the bare slabs gain in DFT. Band edges are those of the unstrained bulk crystals in HSE06, plus any spin–orbit shift from r²SCAN in VASP, lined up by the atoms' potentials in each slab's middle, and followed to the interface along any field there.", "check_against_measurements": {"summary": "The barriers were compared with published measurements on 249 pairs, whatever face was measured and with a pair's two barriers related by its measured gap, and were 0.45 eV off for electrons and 0.53 for holes (root mean square), with the largest misses on wide gaps. Their differences between two substrates under one metal beat predicting none, though for electrons only narrowly without the gaps of over 5 eV, but those between two metals on one substrate didn't: they were 0.44 eV off against 0.38, though 70% of those measured at 0.2 eV or more had the right sign. The works were compared with those of 62 pairs, mostly from liquid drops on ceramics or glass and then raised by 28% (the median by which the solid metals' calculated surface energies exceed their liquids' measured surface tensions), and were 0.76 J/m² too high on average, most of all on nitrides, SiC and diamond, and their differences were worse than predicting none (1.04 against 0.54 J/m²). The dipole is unchecked. Where two metals' barriers were calculated to differ by 0.65 eV or more, the measured difference was typically a third of that, so a ranking of metals is the calculation's, and may not hold in real contacts. The 25 electron barriers that were calculated at 0.6 eV or less, with 1.5 eV or more for holes, were 0.5 eV too low on average. About a fifth of the library was added after this comparison: most of its magnets, ordered alloys and semimetals, every crystal of over 24 atoms, and those with Pr, Nd or a noble gas. Eleven electron barriers with those metals, seven of them Cr's, were then 0.77 eV off, or 0.43 without Cr on BN, which was 2.2 eV too low. Three more were stopped unfinished.", "properties": {"electron barrier": {"bar": "missed, with an error in a change of substrate of 0.63 eV, against a bar of 0.40 and 1.31 for predicting no change", "least_change_taken_as_resolved": "0.65 eV"}, "hole barrier": {"bar": "missed, with an error in a change of substrate of 0.80 eV, against a bar of 0.40 and 1.71 for predicting no change", "least_change_taken_as_resolved": "0.8 eV"}}, "failed": {"a barrier's change between two metals on one substrate": "an error of 0.44 eV, against a bar of 0.40 and 0.38 for predicting no change", "work of separation": "an error in a change of 1.04 J/m², against a bar of 0.45 and 0.54 for predicting no change"}}, "warnings": ["Nothing tests how far the two crystals would react in time, or whether this interface could be grown. Other faces, endings or oxygen contents can give very different values."], "caution": "Some of these results are doubtful; see the notes after them.", "substrate": {"formula": "PbO", "space_group": "Pbcm", "lattice_lengths_A": [5.915, 5.502, 4.724], "face": "(100)", "cells_in_the_ending": 1, "outer_planes_before_relaxing": "Pb₂, O₂ at 0.6 Å, O₂ at 2.2 Å, Pb₂ at 2.7 Å", "on_the_relaxed_bare_face": "each element's outermost atom lies at a depth of 0.0 Å for Pb and 0.6 Å for O", "hse06_gap_eV": 2.9, "r2scan_rvv10_gap_without_spin_orbit_coupling_eV": 2.45, "spin_orbit_coupling_included": true, "bare_ionisation_energy_eV": 5.44, "bare_electron_affinity_eV": 2.55}, "film": {"formula": "Au", "space_group": "Fm-3m", "lattice_lengths_A": [4.112, 4.112, 4.112], "face": "(111)", "cells_in_the_ending": 1, "outer_planes_before_relaxing": "Au, Au at 2.4 Å", "note": "The lattice lengths are the unstrained crystal's, and the bare levels the strained film's.", "bare_work_function_eV": 5.1}, "fit": "13 cells of Au(111) on 4 of PbO(100), with [13-4] along [01-2], in 104.0 Å² and 193 atoms; the film is strained by +5.0% and +4.1% in the plane and −5.8% along its normal", "values": {"electron_barrier_eV": 1.23, "hole_barrier_eV": 1.67, "work_of_separation_J_per_m2": 0.75, "shortest_distance_across_A": 2.91, "interface_dipole_eV": 1.33}, "standard_errors": {}, "definitions": {"electron_barrier_eV": "The substrate's conduction edge less the Fermi level.", "hole_barrier_eV": "The Fermi level less the substrate's valence edge.", "work_of_separation_J_per_m2": "The energy to part the interface into two relaxed slabs, with the film still strained.", "shortest_distance_across_A": "The shortest distance between an atom of the substrate and one of the film.", "interface_dipole_eV": "How far joining raises the film's levels against the substrate's, from where a common vacuum level puts them."}, "search": ["the learned potential PET-MAD, with D3's dispersion, relaxed 32 placings, and has a work of separation of 0.78 J/m² for this one", "PbO ends, before relaxing and in one cell of its face, in Pb₂, O₂ at 0.6 Å, O₂ at 2.2 Å, Pb₂ at 2.7 Å"], "other_endings": [], "bonding": "shortest distance across 2.91 Å (Au–Pb, the film's atom first); contacts within 1.17 times their covalent radii and 0.7 Å of both atoms' shortest: Au–Pb 8.7 per nm² at 2.91–3.28 Å", "structure": {"cell_A": [[9.448, 5.502, 0.0], [-9.448, 5.502, 0.0], [0.0, 0.0, 46.08]], "symbols": "Pb Pb O O O O Pb Pb Pb Pb O O O O Pb Pb Pb Pb O O O O Pb Pb Pb Pb O O O O Pb Pb Pb Pb O O O O Pb Pb Pb Pb O O O O Pb Pb Pb Pb O O O O Pb Pb Pb Pb O O O O Pb Pb Pb Pb O O O O Pb Pb Pb Pb O O O O Pb Pb Pb Pb O O O O Pb Pb Pb Pb O O O O Pb Pb Pb Pb O O O O Pb Pb Pb Pb O O O O Pb Pb Pb Pb O O O O Pb Pb Pb Pb O O O O Pb Pb Au Au Au Au Au Au Au Au Au Au Au Au Au Au Au Au Au Au Au Au Au Au Au Au Au Au Au Au Au Au Au Au Au Au Au Au Au Au Au Au Au Au Au Au Au Au Au Au Au Au Au Au Au Au Au Au Au Au Au Au Au Au Au Au Au", "substrate_atoms": 128, "positions_from_the_learned_potential_A": [[-1.17, 8.29, 6.91], [5.92, 5.42, 6.91], [8.28, 4.98, 7.48], [-3.53, 8.73, 7.48], [-3.53, 5.99, 9.07], [-1.17, 7.73, 9.07], [-3.53, 8.17, 9.64], [-1.17, 5.54, 9.63], [-1.18, 8.31, 12.84], [5.9, 5.44, 12.84], [8.27, 5.0, 13.41], [-3.54, 8.76, 13.41], [-3.54, 6.01, 15.01], [-1.18, 7.75, 15.01], [-3.54, 8.2, 15.58], [-1.18, 5.56, 15.58], [-1.18, 8.31, 18.76], [5.9, 5.44, 18.76], [8.27, 5.0, 19.33], [-3.54, 8.76, 19.33], [-3.54, 6.01, 20.92], [-1.18, 7.75, 20.92], [-3.54, 8.2, 21.49], [-1.18, 5.56, 21.49], [-1.22, 8.34, 24.69], [5.87, 5.47, 24.68], [8.27, 5.02, 25.24], [-3.55, 8.79, 25.25], [-3.54, 6.04, 26.86], [-1.18, 7.82, 26.86], [-3.58, 8.23, 27.44], [-1.19, 5.62, 27.4], [3.55, 2.79, 6.91], [1.19, 5.42, 6.91], [3.56, 4.98, 7.48], [1.19, 3.23, 7.48], [-8.26, 5.99, 9.07], [3.56, 2.22, 9.07], [1.2, 2.67, 9.64], [-5.89, 5.54, 9.63], [3.54, 2.81, 12.84], [1.18, 5.44, 12.84], [3.54, 5.0, 13.41], [1.18, 3.25, 13.41], [-8.27, 6.01, 15.01], [3.54, 2.25, 15.01], [1.18, 2.69, 15.58], [-5.9, 5.56, 15.58], [3.54, 2.81, 18.76], [1.18, 5.44, 18.76], [3.54, 5.0, 19.33], [1.18, 3.25, 19.33], [-8.27, 6.01, 20.92], [3.54, 2.25, 20.92], [1.18, 2.69, 21.49], [-5.9, 5.56, 21.49], [3.53, 2.82, 24.7], [1.18, 5.45, 24.66], [3.54, 5.0, 25.25], [1.18, 3.27, 25.25], [-8.26, 6.0, 26.86], [3.54, 2.26, 26.87], [1.15, 2.69, 27.42], [-5.91, 5.57, 27.43], [3.55, 8.29, 6.91], [-8.25, 5.42, 6.91], [-5.89, 4.98, 7.48], [1.19, 8.73, 7.48], [1.19, 5.99, 9.07], [3.56, 7.73, 9.07], [1.2, 8.17, 9.64], [3.56, 5.54, 9.63], [3.54, 8.31, 12.84], [-8.27, 5.44, 12.84], [-5.9, 5.0, 13.41], [1.18, 8.76, 13.41], [1.18, 6.01, 15.01], [3.54, 7.75, 15.01], [1.18, 8.2, 15.58], [3.54, 5.56, 15.58], [3.54, 8.31, 18.76], [-8.27, 5.44, 18.76], [-5.9, 5.0, 19.33], [1.18, 8.76, 19.33], [1.18, 6.01, 20.92], [3.54, 7.75, 20.92], [1.18, 8.2, 21.49], [3.54, 5.56, 21.49], [3.55, 8.34, 24.68], [-8.28, 5.47, 24.69], [-5.9, 5.02, 25.25], [1.19, 8.79, 25.24], [1.18, 6.04, 26.8], [3.56, 7.79, 26.84], [1.17, 8.21, 27.39], [3.51, 5.61, 27.43], [-1.17, 2.79, 6.91], [-3.53, 5.42, 6.91], [-1.17, 4.98, 7.48], [-3.53, 3.23, 7.48], [5.92, 5.99, 9.07], [-1.17, 2.22, 9.07], [-3.53, 2.67, 9.64], [8.28, 5.54, 9.63], [-1.18, 2.81, 12.84], [-3.54, 5.44, 12.84], [-1.18, 5.0, 13.41], [-3.54, 3.25, 13.41], [5.9, 6.01, 15.01], [-1.18, 2.25, 15.01], [-3.54, 2.69, 15.58], [8.27, 5.56, 15.58], [-1.18, 2.81, 18.76], [-3.54, 5.44, 18.76], [-1.18, 5.0, 19.33], [-3.54, 3.25, 19.33], [5.9, 6.01, 20.92], [-1.18, 2.25, 20.92], [-3.54, 2.69, 21.49], [8.27, 5.56, 21.49], [-1.2, 2.83, 24.67], [-3.56, 5.48, 24.69], [-1.18, 5.02, 25.24], [-3.54, 3.29, 25.25], [5.89, 6.02, 26.84], [-1.18, 2.26, 26.81], [-3.53, 2.69, 27.43], [8.24, 5.58, 27.41], [-1.03, 4.08, 39.17], [-0.55, 5.77, 36.9], [-2.25, 5.34, 34.66], [-1.06, 4.06, 32.41], [-0.57, 5.75, 30.2], [-3.93, 4.93, 39.17], [-3.45, 6.62, 36.9], [-5.15, 6.19, 34.66], [-3.95, 4.91, 32.42], [-3.47, 6.61, 30.2], [-3.21, 1.96, 39.17], [-2.73, 3.65, 36.9], [-4.43, 3.23, 34.66], [-3.22, 1.95, 32.43], [-2.78, 3.65, 30.16], [-6.84, 5.77, 39.17], [3.09, 1.96, 36.9], [1.39, 1.54, 34.66], [-6.86, 5.77, 32.44], [3.07, 1.96, 30.2], [3.33, 8.31, 39.17], [-5.64, 4.5, 36.9], [2.11, 9.58, 34.66], [3.32, 8.32, 32.41], [-5.66, 4.52, 30.16], [4.06, 5.35, 39.17], [4.54, 7.04, 36.9], [2.84, 6.61, 34.66], [4.06, 5.32, 32.43], [4.52, 7.02, 30.19], [-0.3, 1.12, 39.17], [0.18, 2.81, 36.9], [-1.52, 2.38, 34.66], [-0.32, 1.12, 32.44], [0.16, 2.78, 30.19], [0.43, 9.16, 39.17], [-8.54, 5.35, 36.9], [-0.79, 10.42, 34.66], [0.41, 9.16, 32.44], [-8.57, 5.36, 30.2], [1.15, 6.2, 39.17], [1.63, 7.89, 36.9], [-0.07, 7.46, 34.66], [1.15, 6.18, 32.41], [1.62, 7.9, 30.2], [1.88, 3.23, 39.17], [2.36, 4.92, 36.9], [0.66, 4.5, 34.66], [1.86, 3.24, 32.43], [2.35, 4.91, 30.17], [6.97, 4.5, 39.17], [7.45, 6.19, 36.9], [5.75, 5.77, 34.66], [6.94, 4.49, 32.44], [7.42, 6.16, 30.2], [-1.75, 7.04, 39.17], [-1.27, 8.73, 36.9], [-2.97, 8.31, 34.66], [-1.76, 7.02, 32.44], [-1.28, 8.71, 30.19], [-4.66, 7.89, 39.17], [5.27, 4.08, 36.9], [3.57, 3.65, 34.66], [-4.68, 7.89, 32.44], [5.27, 4.05, 30.16]], "relaxed_positions_A": [[-1.17, 8.29, 6.91], [5.92, 5.42, 6.91], [8.28, 4.98, 7.48], [-3.53, 8.73, 7.48], [-3.53, 5.99, 9.07], [-1.17, 7.73, 9.07], [-3.53, 8.17, 9.64], [-1.17, 5.54, 9.63], [-1.18, 8.31, 12.84], [5.9, 5.44, 12.84], [8.27, 5.0, 13.41], [-3.54, 8.76, 13.41], [-3.54, 6.01, 15.01], [-1.18, 7.75, 15.01], [-3.54, 8.2, 15.58], [-1.18, 5.56, 15.58], [-1.18, 8.31, 18.76], [5.9, 5.44, 18.76], [8.27, 5.0, 19.33], [-3.54, 8.76, 19.33], [-3.54, 6.01, 20.92], [-1.18, 7.75, 20.92], [-3.54, 8.2, 21.49], [-1.18, 5.56, 21.49], [-1.2, 8.34, 24.68], [5.87, 5.46, 24.66], [8.25, 5.02, 25.22], [-3.56, 8.79, 25.23], [-3.54, 6.04, 26.85], [-1.19, 7.83, 26.86], [-3.58, 8.23, 27.42], [-1.16, 5.63, 27.39], [3.55, 2.79, 6.91], [1.19, 5.42, 6.91], [3.56, 4.98, 7.48], [1.19, 3.23, 7.48], [-8.26, 5.99, 9.07], [3.56, 2.22, 9.07], [1.2, 2.67, 9.64], [-5.89, 5.54, 9.63], [3.54, 2.81, 12.84], [1.18, 5.44, 12.84], [3.54, 5.0, 13.41], [1.18, 3.25, 13.41], [-8.27, 6.01, 15.01], [3.54, 2.25, 15.01], [1.18, 2.69, 15.58], [-5.9, 5.56, 15.58], [3.54, 2.81, 18.76], [1.18, 5.44, 18.76], [3.54, 5.0, 19.33], [1.18, 3.25, 19.33], [-8.27, 6.01, 20.92], [3.54, 2.25, 20.92], [1.18, 2.69, 21.49], [-5.9, 5.56, 21.49], [3.52, 2.81, 24.69], [1.18, 5.45, 24.65], [3.53, 5.0, 25.22], [1.17, 3.27, 25.23], [-8.27, 5.99, 26.87], [3.52, 2.26, 26.86], [1.13, 2.69, 27.4], [-5.91, 5.57, 27.42], [3.55, 8.29, 6.91], [-8.25, 5.42, 6.91], [-5.89, 4.98, 7.48], [1.19, 8.73, 7.48], [1.19, 5.99, 9.07], [3.56, 7.73, 9.07], [1.2, 8.17, 9.64], [3.56, 5.54, 9.63], [3.54, 8.31, 12.84], [-8.27, 5.44, 12.84], [-5.9, 5.0, 13.41], [1.18, 8.76, 13.41], [1.18, 6.01, 15.01], [3.54, 7.75, 15.01], [1.18, 8.2, 15.58], [3.54, 5.56, 15.58], [3.54, 8.31, 18.76], [-8.27, 5.44, 18.76], [-5.9, 5.0, 19.33], [1.18, 8.76, 19.33], [1.18, 6.01, 20.92], [3.54, 7.75, 20.92], [1.18, 8.2, 21.49], [3.54, 5.56, 21.49], [3.55, 8.35, 24.66], [-8.28, 5.48, 24.69], [-5.91, 5.03, 25.24], [1.18, 8.79, 25.23], [1.18, 6.04, 26.78], [3.55, 7.79, 26.82], [1.19, 8.22, 27.38], [3.52, 5.6, 27.4], [-1.17, 2.79, 6.91], [-3.53, 5.42, 6.91], [-1.17, 4.98, 7.48], [-3.53, 3.23, 7.48], [5.92, 5.99, 9.07], [-1.17, 2.22, 9.07], [-3.53, 2.67, 9.64], [8.28, 5.54, 9.63], [-1.18, 2.81, 12.84], [-3.54, 5.44, 12.84], [-1.18, 5.0, 13.41], [-3.54, 3.25, 13.41], [5.9, 6.01, 15.01], [-1.18, 2.25, 15.01], [-3.54, 2.69, 15.58], [8.27, 5.56, 15.58], [-1.18, 2.81, 18.76], [-3.54, 5.44, 18.76], [-1.18, 5.0, 19.33], [-3.54, 3.25, 19.33], [5.9, 6.01, 20.92], [-1.18, 2.25, 20.92], [-3.54, 2.69, 21.49], [8.27, 5.56, 21.49], [-1.2, 2.85, 24.65], [-3.55, 5.49, 24.68], [-1.19, 5.03, 25.23], [-3.55, 3.3, 25.22], [5.87, 6.03, 26.81], [-1.2, 2.26, 26.78], [-3.54, 2.72, 27.39], [8.21, 5.58, 27.39], [-1.04, 4.05, 39.19], [-0.56, 5.74, 36.92], [-2.26, 5.31, 34.69], [-1.06, 4.05, 32.45], [-0.55, 5.74, 30.23], [-3.95, 4.89, 39.19], [-3.47, 6.58, 36.92], [-5.17, 6.16, 34.69], [-3.95, 4.89, 32.47], [-3.45, 6.59, 30.26], [-3.22, 1.93, 39.19], [-2.74, 3.62, 36.92], [-4.44, 3.2, 34.69], [-3.22, 1.94, 32.48], [-2.76, 3.61, 30.21], [-6.85, 5.74, 39.19], [3.07, 1.93, 36.92], [1.37, 1.5, 34.69], [-6.85, 5.77, 32.48], [3.12, 1.98, 30.26], [3.32, 8.28, 39.19], [-5.65, 4.47, 36.92], [2.1, 9.54, 34.69], [3.32, 8.32, 32.46], [-5.65, 4.53, 30.22], [4.05, 5.32, 39.19], [4.53, 7.01, 36.92], [2.83, 6.58, 34.69], [4.07, 5.32, 32.48], [4.53, 7.03, 30.25], [-0.31, 1.09, 39.19], [0.16, 2.77, 36.92], [-1.54, 2.35, 34.69], [-0.31, 1.12, 32.48], [0.19, 2.79, 30.23], [0.41, 9.13, 39.19], [-8.56, 5.31, 36.92], [-0.81, 10.39, 34.69], [0.42, 9.16, 32.48], [-8.55, 5.38, 30.26], [1.14, 6.16, 39.19], [1.62, 7.85, 36.92], [-0.08, 7.43, 34.69], [1.14, 6.18, 32.46], [1.64, 7.9, 30.23], [1.87, 3.2, 39.19], [2.35, 4.89, 36.92], [0.64, 4.47, 34.69], [1.87, 3.25, 32.47], [2.39, 4.94, 30.23], [6.95, 4.47, 39.19], [7.43, 6.16, 36.92], [5.73, 5.74, 34.69], [6.97, 4.48, 32.48], [7.45, 6.17, 30.24], [-1.77, 7.01, 39.19], [-1.29, 8.7, 36.92], [-2.99, 8.28, 34.69], [-1.76, 7.0, 32.49], [-1.26, 8.66, 30.26], [-4.67, 7.86, 39.19], [5.25, 4.04, 36.92], [3.55, 3.62, 34.69], [-4.66, 7.88, 32.49], [5.31, 4.04, 30.24]], "largest_force_eV_per_A": 0.017}, "notes_on_the_results": {"known_limit": "Against measurements of liquid metals on crystals with a gap, this method's works of separation did worse than predicting no change. They are those of ideal, clean faces, and can be many times the measured ones, above all on diamond, SiC and nitrides. "}, "run_times": ["structure search with the learned potential PET-MAD and D3 (193 atoms): 240 s on 16 vCPUs (Intel Xeon).", "r²SCAN+rVV10 potentials and edges of a bulk crystal in our DFT code (8 atoms): 3 s on 16 vCPUs (AMD EPYC).", "HSE06 band edges of a bulk crystal in our DFT code (8 atoms): 5 s on 16 vCPUs (AMD EPYC).", "r²SCAN+rVV10 relaxation of a slab in our DFT code, 3 runs (65 to 193 atoms): 51 to 790 s each on 16 vCPUs (AMD EPYC, Intel Xeon).", "r²SCAN+rVV10 single point of a slab in our DFT code (193 atoms): 616 s on 60 vCPUs (AMD EPYC).", "r²SCAN+rVV10 single point of a slab in our DFT code, 2 runs (65 to 128 atoms): 69 to 258 s each on 16 vCPUs (AMD EPYC)."]}